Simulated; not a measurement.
{"property": "nucleation of a metal on a surface: a small cluster, flat against heaped", "metal": "Pt", "atoms": 3, "substrate": "β-Si₃N₄(10-10) with 4.5 NH₂ and 4.5 NH per nm²", "series": ["Pt clusters on β-Si₃N₄(10-10) with 4.5 NH₂ and 4.5 NH per nm², by the number of atoms", "Clusters of 3 atoms on β-Si₃N₄(10-10) with 4.5 NH₂ and 4.5 NH per nm², by the metal", "Clusters of 3 Pt atoms, by the substrate"], "slab": "The slab was cut from the bulk crystal, with six planes of Si. Its lowest layers are held at the bulk's places, and their cut bonds are capped with H. Its top was annealed with the learned potential PET-MAD-S 1.6, and r²SCAN+rVV10 then chose among several forms. Its cell has 120 atoms.", "method": "Plane-wave PAW DFT, with a dipole correction, a 2×2 k-mesh and 0.03 eV of Gaussian smearing, from which the energies are extrapolated to none. r²SCAN+rVV10 (cutoff 570 eV) chose the structures. PBEsol (510 eV) and rev-vdW-DF2 (510 eV) relaxed those again wherever they give a value, with no wider search. All are on r²SCAN+rVV10's lattice. In the DFT code each final energy had a search for lower electronic states with collinear spins, which doesn't try every magnetic order. There is no spin–orbit, zero-point or thermal term, and no vibrations were calculated. The free atom is in each method's lowest state, which needn't be the real atom's.", "search": "The learned potentials PET-MAD-S v1.6.0 and PET-OMat-S v1.0.0 (with D3) and a third one relaxed 454 random, grown and altered starts, some of them as deep as the lone adatom, and any that split or came within 4.3 Å of its periodic image was dropped. r²SCAN+rVV10 at 450 eV on a 1×1 k-mesh shifted off Γ began to relax 31 of their low structures, and went on with 6, of which 4 had the full settings. A potential also chose some of the relaxations' steps, but every structure here ends on DFT's own forces (at most 0.06 eV/Å, or 0.08 in the other relaxed methods).", "definitions": "A cluster is heaped if an atom sits on top of others, or stands over 1.2 Å above one and clearly further from the slab, so an upright one counts. Any other is called flat, and can be tilted, puckered or even three-dimensional. Either may be a saddle. One under which a bond of the slab has parted counts apart, as reacted. Reactions, alloying and defects weren't searched for. But for their difference, the energies are of the lower of flat and heaped, and a positive binding is a gain.", "known_errors": "This method missed our own marks against measurements. In r²SCAN+rVV10, dimers' binding on metals had a median error of 47% (0.09 eV; always guessing the measured median gives 34%), too strong in 6 of 14, with the right sign in 10 of 11 changes over 0.1 eV. Lone atoms' binding, nearly all on metals, had a median error of 26% (0.53 eV; always guessing the measured median gives 15%), too strong in 21 of 26, with the right sign in 48 of 62 changes over 0.1 eV. Whether the flat cluster of six is the lower gave the observed wetting in 50 of 59 pairs, and wrongly said 'wets' in 9 and 'does not wet' in 0, while guessing that metals alone are wetted gets 50. No nitride, silica or passivated face was among these. A search of twice the effort from another seed, on 25 random pairs of this sort, ended over 0.1 eV lower for 8 of 129 structures and as much higher for 1 (by at most 1.2 eV, or 11% of that one's binding against free atoms). It found 6 forms that the first hadn't, and missed 3. With a denser mesh (and a metal one layer thicker) or a wider sheet, the binding per atom of 12 clusters of four against free atoms moved by at most 0.09 eV (2%). Heaped less flat moved by at most 0.11 eV (10% of its mean size), but for one case whose new search missed the lowest heap, by 2.0 eV.", "doubts": ["Some of these results are doubtful; see the notes after them."], "energies_eV": {"heaped less flat, for the whole cluster (positive if flat is lower)": {"r²SCAN+rVV10": 0.22, "PBEsol": 0.38, "rev-vdW-DF2": 0.29}, "binding per atom, against lone adatoms": {"r²SCAN+rVV10": 1.23, "PBEsol": 0.98, "rev-vdW-DF2": 1.18}, "binding of the last atom, against a lone adatom": {"r²SCAN+rVV10": 2.37, "PBEsol": 2.51, "rev-vdW-DF2": 2.44}, "energy per atom over the bulk metal": {"r²SCAN+rVV10": 2.13, "PBEsol": 2.07, "rev-vdW-DF2": 1.94}, "binding per atom, against free atoms": {"r²SCAN+rVV10": 3.98, "PBEsol": 4.35, "rev-vdW-DF2": 3.96}}, "agreement_on_the_sign": {"heaped less flat, for the whole cluster (positive if flat is lower)": "all 3 methods agree", "binding per atom, against lone adatoms": "all 3 methods agree"}, "structures_in_r²SCAN+rVV10": {"surface_cell_ang": [[11.56, 0.0], [-1.57, 11.45]], "flat": {"shape": "planar", "raised_atoms": 0, "distances_between_neighbours_ang": [2.46, 2.48, 2.5], "each_atom's_nearest_in_the_slab_ang": ["H 2.41", "N 2.10, N 2.12, Si 2.36", "N 2.10"], "heights_over_the_clean_slab's_highest_atom_but_H_ang": [0.9, 0.39, 0.48], "largest_move_of_a_slab_atom_but_H_ang": 1.31, "bader_charge_e": -0.56, "atoms'_Hirshfeld_moments_muB": [0.0, 0.0, 0.0], "moment_of_the_cell_muB": 0.0, "highest_filled_and_lowest_empty_level_on_the_mesh_from_the_vacuum_eV": [-4.03, -2.56], "binding_within_the_cluster_lifted_off_and_frozen_eV": 7.41, "binding_of_that_frozen_cluster_to_the_slab_eV": 4.52, "distance_to_its_periodic_image_ang": 9.1, "atoms_from_its_middle_ang": ["Pt -0.44 -1.34 0.31", "Pt 1.38 0.26 -0.20", "Pt -0.94 1.08 -0.11"], "nearest_slab_atoms_ang": ["N 2.20 2.16 -0.59", "N -1.02 3.13 -0.58", "N 3.32 -0.52 -0.58", "Si 1.43 1.50 -2.20", "H -0.36 -2.39 -1.86", "H 1.77 2.83 0.03", "H -0.32 3.63 -0.03", "H 4.01 0.04 -0.08", "H -1.92 3.55 -0.30", "H 3.47 -1.47 -0.26", "H 3.21 2.26 -0.58", "H -2.14 -0.85 -1.90", "N 0.36 0.36 -3.08", "Si 3.55 -0.43 -2.37", "Si -0.84 3.37 -2.35", "N 3.02 1.11 -2.84", "N -1.90 2.23 -3.04", "N -0.18 -2.46 -2.87"]}, "heaped": {"shape": "planar", "raised_atoms": 1, "distances_between_neighbours_ang": [2.42, 2.46, 2.63], "each_atom's_nearest_in_the_slab_ang": ["N 3.71", "N 2.22, H 2.34, H 2.35", "N 2.15, N 2.38"], "heights_over_the_clean_slab's_highest_atom_but_H_ang": [2.26, 0.56, -0.02], "largest_move_of_a_slab_atom_but_H_ang": 0.75, "bader_charge_e": -0.39, "atoms'_Hirshfeld_moments_muB": [0.0, 0.0, 0.0], "moment_of_the_cell_muB": 0.0, "highest_filled_and_lowest_empty_level_on_the_mesh_from_the_vacuum_eV": [-3.95, -2.85], "binding_within_the_cluster_lifted_off_and_frozen_eV": 7.26, "binding_of_that_frozen_cluster_to_the_slab_eV": 4.45, "distance_to_its_periodic_image_ang": 10.1, "atoms_from_its_middle_ang": ["Pt 0.22 0.24 1.33", "Pt -0.95 -1.09 -0.37", "Pt 0.73 0.85 -0.95"], "nearest_slab_atoms_ang": ["N 2.15 2.46 -0.93", "N -2.36 -2.70 -0.94", "H -1.35 0.27 -2.24", "H 0.46 -1.33 -2.23", "N 1.20 1.40 -3.22", "H 1.73 3.25 -0.45", "H 2.99 2.15 -0.46", "H -1.98 -3.55 -0.51", "H -3.25 -2.46 -0.51", "H -0.39 3.45 -0.56", "H 3.47 0.08 -0.56", "Si 2.31 2.66 -2.68", "N 0.75 -1.37 -3.22", "N -1.49 0.58 -3.22", "Si 1.78 -0.17 -3.80", "Si -0.44 1.77 -3.80", "H -4.26 -0.73 -0.46", "H -0.13 -4.32 -0.46"]}}, "lone_adatom": {"binding_against_the_free_atom_eV": {"r²SCAN+rVV10": 2.75, "PBEsol": 3.37, "rev-vdW-DF2": 2.79}, "in_r²SCAN+rVV10": {"each_atom's_nearest_in_the_slab_ang": ["N 2.10, H 2.12, N 2.13"], "heights_over_the_clean_slab's_highest_atom_but_H_ang": [-0.68], "largest_move_of_a_slab_atom_but_H_ang": 0.62, "bader_charge_e": -0.24, "atoms'_Hirshfeld_moments_muB": [0.0], "moment_of_the_cell_muB": 0.0, "highest_filled_and_lowest_empty_level_on_the_mesh_from_the_vacuum_eV": [-3.85, -0.93]}}, "free_atom's_unpaired_electrons": {"r²SCAN+rVV10": 2.0, "PBEsol": 2.0, "rev-vdW-DF2": 2.0, "HSE06+D3(BJ)": 2.0}, "bulk_metal_cohesive_energy_eV": {"r²SCAN+rVV10": 6.11, "PBEsol": 6.41, "rev-vdW-DF2": 5.9}, "clean_slab_in_r²SCAN+rVV10": {"band_edges_from_the_vacuum_on_a_2x2_mesh_through_Gamma_eV": [-4.8, -0.71]}, "other_runs": "Those of the lone adatom, the clean slab and the other references are in this pair's record of two atoms, and each smaller cluster's in its own.", "notes_on_the_results": {"doubts": ["The lone adatom lies 0.7 Å below the slab's highest atom but H, and so in the surface or a hollow of it.", "Under the flat cluster of 2, a slab atom over 4.5 Å away moved by 1.2 Å, so its energy may include a change of the surface itself.", "Under the heaped cluster of 2, a slab atom over 4.5 Å away moved by 1.1 Å, so its energy may include a change of the surface itself.", "An atom of the heaped cluster of 2 lies 0.7 Å below the slab's highest atom but H, and so in the surface or a hollow of it.", "Under the flat cluster, a slab atom over 4.5 Å away moved by 1.1 Å, so its energy may include a change of the surface itself.", "Under the heaped cluster, a slab atom over 4.5 Å away moved by 1.2 Å, so its energy may include a change of the surface itself.", "The program questioned the state or energy of the free atom in PBEsol (fractionally_occupied_shell) and the free atom in rev-vdW-DF2 (fractionally_occupied_shell)."]}, "run_times": ["relaxations with a learned potential, and not DFT, 4 runs (123 atoms): 1 to 20 s each on one shared H100.", "search for a cluster's structures on the learned potential PET-MAD-S v1.6.0 (123 atoms): 965 s on 8 vCPUs (Intel Xeon).", "search for a cluster's structures on the learned potential PET-OMat-S v1.0.0 (123 atoms): 854 s on 8 vCPUs (Intel Xeon).", "r²SCAN+rVV10 points of a first look at a cluster, in the DFT code, 12 runs (123 atoms): 11 to 14 s each on one H100.", "r²SCAN+rVV10 points of a first look at a cluster (first steps chosen on PET-MAD-S v1.6.0, corrected to them), in the DFT code, 12 runs (123 atoms): 21 to 29 s each on one H100.", "r²SCAN+rVV10 points of a first look at a cluster (first steps chosen on PET-OMat-S v1.0.0, corrected to them), in the DFT code, 6 runs (123 atoms): 20 to 38 s each on one H100.", "r²SCAN+rVV10 points that relax a cluster, in the DFT code, 3 runs (123 atoms): 8 to 10 s each on one H100.", "r²SCAN+rVV10 points that relax a cluster (first steps chosen on PET-OMat-S v1.0.0, corrected to them), in the DFT code (123 atoms): 14 s on one H100.", "r²SCAN+rVV10 points that relax a cluster (first steps chosen on PET-MAD-S v1.6.0, corrected to them), in the DFT code, 2 runs (123 atoms): 16 to 17 s each on one H100.", "r²SCAN+rVV10 points that relax a cluster, with the search for lower states, in the DFT code, 2 runs (123 atoms): 31 s each on one H100.", "r²SCAN+rVV10 points that relax a cluster, with the search for lower states (first steps chosen on PET-OMat-S v1.0.0, corrected to them), in the DFT code (123 atoms): 32 s on one H100.", "r²SCAN+rVV10 points that relax a cluster, with the search for lower states (first steps chosen on PET-MAD-S v1.6.0, corrected to them), in the DFT code (123 atoms): 44 s on one H100.", "search for a cluster's structures at the lone adatom's depth, on the learned potential PET-MAD-S v1.6.0, 3 runs (123 atoms): 183 to 242 s each on 16 vCPUs (AMD EPYC, Intel Xeon).", "search for a cluster's structures at the lone adatom's depth, on the learned potential PET-OMat-S v1.0.0, 3 runs (123 atoms): 309 to 488 s each on 16 vCPUs (AMD EPYC).", "PBEsol points that relax a cluster, with the search for lower states, in the DFT code, 2 runs (123 atoms): 22 to 24 s each on one H100.", "rev-vdW-DF2 points that relax a cluster, with the search for lower states, in the DFT code, 2 runs (123 atoms): 23 to 25 s each on one H100.", "r²SCAN+rVV10 single points of a cluster lifted off its slab, with the search for lower states, in the DFT code, 2 runs (3 atoms): 14 to 19 s each on one H100."]}